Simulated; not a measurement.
{"formula": "Ti6Rh2N", "space_group": "P2_1/c", "property": "orbital make-up of the electronic states", "method": {"name": "r²SCAN, with Löwdin's projections of the states", "program": "our DFT code", "known_error": "In our tests on 61 crystals, our DFT code and VASP agreed within 0.05 eV on a centre and 1 point on a share nine times in ten, but another choice of orbitals often changes a share by 10 to 60% of itself, and typically moves a centre by 0.1 eV, or by 0.3 for an early metal's d and 0.7 for a metal's p."}, "notes": ["Our DFT code projects the states on free atoms' orbitals, made orthogonal by Löwdin's method, and our own script averages over energy, so counts and shares are approximate.", "A shell's centre is the mean energy of the middle 80% of its filled states, over all its element's atoms, and its marks are the means around their 10% and 90% points. Its count includes its share of the bonds, so a formally empty shell has one too.", "What a shell has below the lowest energy that is counted, as in the 2s bands of N, O and F, is left out, so its count can be short.", "Energies are from the Fermi level, and states are counted down to −12 eV. A shell may have gaps between its marks, so its centre is a mean and needn't be a level. Weight in a distant band can pull a mark far out, and the centre too.", "Densities of states are of both spins, and are converged to about 5%, except beside narrow peaks and in dips. Those at the Fermi level are averaged over about 0.1 eV, so beside a steep edge they take in its tail.", "The rest of the states lies in shells that aren't named, such as most elements' outer s, or in no orbital, as between the atoms. Most metals' empty p shells aren't projected on, so their neighbours' counts and shares take in part of that weight."], "caution": "The crystal's structure or ground state is in some doubt; see the notes after the results.", "values": {"filled_shells": {"Ti 3d": {"electrons_per_atom": 2.8, "centre_eV": -1.83, "lower_mark_eV": -4.6, "upper_mark_eV": -0.3}, "Rh 4d": {"electrons_per_atom": 8.2, "centre_eV": -3.13, "lower_mark_eV": -3.9, "upper_mark_eV": -1.9}, "N 2p": {"electrons_per_atom": 4.2, "centre_eV": -5.71, "lower_mark_eV": -6.3, "upper_mark_eV": -3.4}}, "states_at_the_fermi_level_per_eV_per_atom": 0.85, "mean_states_per_eV_per_atom_in_ranges_from_the_fermi_level": {"−1.5 to 0 eV": 0.85, "−0.3 to 0 eV": 0.82, "0 to 0.3 eV": 0.88, "0 to 1.5 eV": 1.11}, "shares_at_the_fermi_level_percent": {"Ti 3d": 81, "Rh 4d": 7, "N 2p": 1, "the rest": 12}, "states_at_the_fermi_level_per_eV_per_atom_of_its_element": {"Ti 3d": 1.04, "Rh 4d": 0.25, "N 2p": 0.055}}, "structure": {"cell": {"a": 5.749, "b": 5.738, "c": 9.926, "beta": 125.21}, "sites": [["Ti", "4e", 0.1704, 0.0043, 0.2483], ["Ti", "4e", 0.2767, 0.739, 0.0428], ["Ti", "4e", 0.3054, 0.2338, 0.0413], ["Rh", "4e", 0.2534, 0.0073, 0.7523], ["N", "2a", 0, 0, 0]], "relaxed_in": "r²SCAN", "starting_structure": "a guess, made by putting other elements into a known structure and scaling its cell"}, "ground_state": {"method": "r²SCAN", "program": "our DFT code", "energy_above_hull_meV_per_atom": 120, "magnetic_order": "none"}, "notes_on_the_results": {"notes": ["Within 1.5 eV of the Fermi level the density of states, per eV and atom and averaged over about 0.1 eV, is highest (1.42) at +0.70 eV. Within 1.5 eV of the Fermi level it is lowest (0.55) at −1.45 eV.", "The remaining notes are on the crystal's structure and ground state.", "The crystal's relaxation moved far from the starting structure."]}, "run_times": {"this_property": ["Our DFT code, r²SCAN single point with density of states (18 atoms, 180 k-points, 1,152-point k-mesh for the density of states): 1.8 min on 16 vCPUs (Intel Xeon)."]}}